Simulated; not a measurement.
{"formula": "TlZn4Sb3O12", "space_group": "R3", "property": "elastic stiffness", "method": {"name": "r²SCAN, from the stresses under strains of about 1% with the atoms relaxed, at 0 K", "program": "dft", "known_error": "In our tests of r²SCAN on semiconductors and insulators without moments, the bulk modulus was typically 6% from the measured one (167 crystals), and the shear modulus 4%, mostly too high (57)."}, "notes": ["The constants are the independent ones, in Voigt's notation, with x along a and y in the plane of a and b.", "The first three moduli are a polycrystal's, as Hill's means of Reuss's and Voigt's bounds, and they give the sound speeds and the Debye temperature. The hydrostatic bulk modulus is a single crystal's, in the limit of zero pressure. The minimum conductivity is Cahill's estimate of what vibrations alone would carry in the same solid fully disordered, at high temperature, and isn't the crystal's.", "An elastically stable crystal can still have unstable vibrations.", "The values leave out spin–orbit coupling.", "The remaining notes are on the crystal's structure and ground state.", "The gap of an oxide of Zn, Cd, In or tetravalent Sn in r²SCAN is often half the real one."], "values": {"bulk_modulus_GPa": 131, "shear_modulus_GPa": 51.8, "young_modulus_GPa": 137, "poisson_ratio": 0.32, "elastically_stable": true, "elastic_constants_GPa": {"C11": 201, "C12": 106, "C13": 88.8, "C33": 206, "C44": 54.2, "C14": -3.2, "C15": 10.5}, "density_g_per_cm3": 6.71, "hydrostatic_bulk_modulus_GPa": 131, "bulk_modulus_bounds_GPa": [131, 131], "shear_modulus_bounds_GPa": [50.6, 53.0], "universal_anisotropy_index": 0.24, "bulk_over_shear_modulus": 2.52, "young_moduli_along_x_y_z_GPa": [131, 131, 155], "linear_compressibilities_along_x_y_z_per_TPa": [2.47, 2.47, 2.73], "longitudinal_sound_speed_km_per_s": 5.45, "transverse_sound_speed_km_per_s": 2.78, "mean_sound_speed_km_per_s": 3.11, "debye_temperature_K": 398, "minimum_lattice_thermal_conductivity_W_per_m_K": 1.1}, "structure": {"cell": {"a": 10.926, "c": 7.347}, "sites": [["Tl", "3a", 0, 0, -0.0004], ["Zn", "3a", 0, 0, 0.4755], ["Zn", "9b", 0.117, 0.3651, 0.8755], ["Sb", "9b", 0.016, 0.5719, 0.122], ["O", "9b", 0.0155, 0.608, 0.6243], ["O", "9b", 0.0547, 0.1819, 0.3249], ["O", "9b", 0.1246, 0.3882, 0.6092], ["O", "9b", 0.1784, 0.6937, 0.2904]], "relaxed_in": "r²SCAN", "starting_structure": "a guess, made by putting other elements into another crystal's structure, and relaxing or resizing it with learned potentials"}, "ground_state": {"method": "r²SCAN", "program": "dft", "energy_above_hull_meV_per_atom": 0, "magnetic_order": "none"}, "run_times": {"this_property": ["r²SCAN relaxation in a fixed cell for the elastic constants, 5 runs (20 atoms, 80 k-points): from 5 s (1 step) to 52 s (5 steps) on 16 vCPUs, summing to 3.0 min."]}}